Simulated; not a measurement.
{"formula": "Ba4Cu3Al", "space_group": "Pmm2", "property": "orbital make-up of the electronic states", "method": {"name": "r²SCAN, with Löwdin's projections of the states", "program": "our DFT code", "known_error": "In our tests on 61 crystals, our DFT code and VASP agreed within 0.05 eV on a centre and 1 point on a share nine times in ten, but another choice of orbitals often changes a share by 10 to 60% of itself, and typically moves a centre by 0.1 eV, or by 0.3 for an early metal's d and 0.7 for a metal's p."}, "notes": ["Our DFT code projects the states on free atoms' orbitals, made orthogonal by Löwdin's method, and our own script averages over energy, so counts and shares are approximate.", "A shell's centre is the mean energy of the middle 80% of its filled states, over all its element's atoms, and its marks are the means around their 10% and 90% points. Its count includes its share of the bonds, so a formally empty shell has one too.", "Energies are from the Fermi level, and states are counted down to −12 eV, or −17 for Ba 5p and Al 3p. A shell may have gaps between its marks, so its centre is a mean and needn't be a level. Weight in a distant band can pull a mark far out, and the centre too.", "Densities of states are of both spins, and are converged to about 5%, except beside narrow peaks and in dips. Those at the Fermi level are averaged over about 0.1 eV, so beside a steep edge they take in its tail.", "The rest of the states lies in shells that aren't named, such as most elements' outer s, or in no orbital, as between the atoms. Most metals' empty p shells aren't projected on, so their neighbours' counts and shares take in part of that weight.", "The empty d shell of Ba is projected on for the shares, and not for the counts.", "The d shell of Ba is wide enough to take in part of the neighbours' states, so its weight at the Fermi level can be too high.", "These states are calculated without spin–orbit coupling, which would split Ba 5p."], "values": {"filled_shells": {"Ba 5p": {"electrons_per_atom": 6.0, "centre_eV": -14.26, "lower_mark_eV": -14.6, "upper_mark_eV": -14.0}, "Cu 3d": {"electrons_per_atom": 9.8, "centre_eV": -2.81, "lower_mark_eV": -3.2, "upper_mark_eV": -2.3}, "Al 3p": {"electrons_per_atom": 3.3, "centre_eV": -1.23, "lower_mark_eV": -4.6, "upper_mark_eV": -0.2}}, "states_at_the_fermi_level_per_eV_per_atom": 0.91, "mean_states_per_eV_per_atom_in_ranges_from_the_fermi_level": {"−1.5 to 0 eV": 0.58, "−0.3 to 0 eV": 0.89, "0 to 0.3 eV": 0.88, "0 to 1.5 eV": 0.95}, "shares_at_the_fermi_level_percent": {"Ba 5d": 61, "Al 3p": 14, "Cu 3d": 4, "the rest": 21}, "states_at_the_fermi_level_per_eV_per_atom_of_its_element": {"Ba 5d": 1.11, "Cu 3d": 0.11, "Al 3p": 1.01}}, "structure": {"cell": {"a": 5.095, "b": 4.65, "c": 11.153}, "sites": [["Ba", "1a", 0, 0, 0], ["Ba", "1b", 0, 0.5, 0.3028], ["Ba", "1c", 0.5, 0, 0.4855], ["Ba", "1d", 0.5, 0.5, 0.7776], ["Cu", "1a", 0, 0, 0.671], ["Cu", "1b", 0, 0.5, 0.5986], ["Cu", "1c", 0.5, 0, 0.1866], ["Al", "1d", 0.5, 0.5, 0.1071]], "relaxed_in": "r²SCAN", "starting_structure": "a guess, made by putting other elements into a known structure and scaling its cell"}, "ground_state": {"method": "r²SCAN", "program": "our DFT code", "energy_above_hull_meV_per_atom": 101, "magnetic_order": "none"}, "notes_on_the_results": {"notes": ["Within 1.5 eV of the Fermi level the density of states, per eV and atom and averaged over about 0.1 eV, is highest (1.29) at +1.35 eV. Within 1.5 eV of the Fermi level it is lowest (0.17) at −1.15 eV."]}, "run_times": {"this_property": ["Our DFT code, r²SCAN single point with density of states, 2 runs (8 atoms, 224 k-points, 1,092-point k-mesh for the density of states): 53 to 63 s each on 16 vCPUs (AMD EPYC).", "Of these, the runs added for the analysis of the shells (methods run: r²SCAN) used 17 vCPU-minutes.", "Of these, the runs added for the analysis of the Fermi level (methods run: r²SCAN) used 14 vCPU-minutes.", "A calculation may also rest on runs that weren't added for it."]}}